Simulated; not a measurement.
{"material": "Pnma NiSi(011) on P6₃/mmc BN(0001)", "family": "metals on semiconductors and insulators", "design": {"substrate": "BN", "film": "NiSi", "fit": 1}, "method": "One abrupt interface between two stoichiometric slabs in vacuum, at 0 K, with the film strained to the substrate. Indices are on the axes of each space group's standard setting. Each crystal was relaxed beforehand in r²SCAN+rVV10 in VASP. The learned potential PET-MAD ranked its faces and endings, and with D3 chose the arrangement, and but for magnetic metals and some other magnets set the film's thinning and inner displacements and each slab's far face, which DFT holds as they are. r²SCAN+rVV10 in our DFT code (PAW, 480 eV, dipole correction) relaxed up to 6 Å on each side of the interface, and the same atoms of each slab alone, for up to three pairs of endings. The values are those of the pair with the highest work of separation less the cost of its two cuts, which is the potential's less what the bare slabs gain in DFT. Band edges are those of the unstrained bulk crystals in HSE06, plus any spin–orbit shift from r²SCAN in VASP, lined up by the atoms' potentials in each slab's middle, and followed to the interface along any field there.", "check_against_measurements": {"summary": "The barriers were compared with published measurements on 249 pairs, whatever face was measured and with a pair's two barriers related by its measured gap, and were 0.45 eV off for electrons and 0.53 for holes (root mean square), with the largest misses on wide gaps. Their differences between two substrates under one metal beat predicting none, though for electrons only narrowly without the gaps of over 5 eV, but those between two metals on one substrate didn't: they were 0.44 eV off against 0.38, though 70% of those measured at 0.2 eV or more had the right sign. The works were compared with those of 62 pairs, mostly from liquid drops on ceramics or glass and then raised by 28% (the median by which the solid metals' calculated surface energies exceed their liquids' measured surface tensions), and were 0.76 J/m² too high on average, most of all on nitrides, SiC and diamond, and their differences were worse than predicting none (1.04 against 0.54 J/m²). The dipole is unchecked. Where two metals' barriers were calculated to differ by 0.65 eV or more, the measured difference was typically a third of that, so a ranking of metals is the calculation's, and may not hold in real contacts. The 25 electron barriers that were calculated at 0.6 eV or less, with 1.5 eV or more for holes, were 0.5 eV too low on average. About a fifth of the library was added after this comparison: most of its magnets, ordered alloys and semimetals, every crystal of over 24 atoms, and those with Pr, Nd or a noble gas. Eleven electron barriers with those metals, seven of them Cr's, were then 0.77 eV off, or 0.43 without Cr on BN, which was 2.2 eV too low. Three more were stopped unfinished.", "properties": {"electron barrier": {"bar": "missed, with an error in a change of substrate of 0.63 eV, against a bar of 0.40 and 1.31 for predicting no change", "least_change_taken_as_resolved": "0.65 eV"}, "hole barrier": {"bar": "missed, with an error in a change of substrate of 0.80 eV, against a bar of 0.40 and 1.71 for predicting no change", "least_change_taken_as_resolved": "0.8 eV"}}, "failed": {"a barrier's change between two metals on one substrate": "an error of 0.44 eV, against a bar of 0.40 and 0.38 for predicting no change", "work of separation": "an error in a change of 1.04 J/m², against a bar of 0.45 and 0.54 for predicting no change"}}, "known_limit": "Against measurements of liquid metals on crystals with a gap, this method's works of separation did worse than predicting no change. They are those of ideal, clean faces, and can be many times the measured ones, above all on diamond, SiC and nitrides.", "warnings": ["Nothing tests how far the two crystals would react in time, or whether this interface could be grown. Other faces, endings or oxygen contents can give very different values."], "substrate": {"formula": "BN", "space_group": "P6_3/mmc", "lattice_lengths_A": [2.502, 2.502, 6.471], "face": "(0001)", "cells_in_the_ending": 1, "outer_planes_before_relaxing": "BN, BN at 3.2 Å", "on_the_relaxed_bare_face": "each element's outermost atom lies at a depth of 0.0 Å for B and 0.0 Å for N", "hse06_gap_eV": 5.52, "r2scan_rvv10_gap_without_spin_orbit_coupling_eV": 4.72, "spin_orbit_coupling_included": false, "bare_ionisation_energy_eV": 6.59, "bare_electron_affinity_eV": 1.07}, "film": {"formula": "NiSi", "space_group": "Pnma", "lattice_lengths_A": [5.109, 3.329, 5.567], "face": "(011)", "cells_in_the_ending": 1, "outer_planes_before_relaxing": "Si₂, Ni₂ at 0.8 Å, Ni₂ at 1.1 Å, Si₂ at 1.9 Å", "on_the_relaxed_bare_face": "each element's outermost atom lies at a depth of 0.0 Å for Si and 0.8 Å for Ni", "note": "The lattice lengths are the unstrained crystal's, and the bare levels the strained film's.", "bare_work_function_eV": 4.8}, "fit": "2 cells of NiSi(011) on 12 of BN(0001), with [100] along [11-20], in 65.1 Å² and 224 atoms; the film is strained by +0.2% and −2.0% in the plane and +1.2% along its normal", "values": {"electron_barrier_eV": 3.06, "hole_barrier_eV": 2.46, "work_of_separation_J_per_m2": 0.37, "shortest_distance_across_A": 3.3, "interface_dipole_eV": 0.67}, "standard_errors": {}, "definitions": {"electron_barrier_eV": "The substrate's conduction edge less the Fermi level.", "hole_barrier_eV": "The Fermi level less the substrate's valence edge.", "work_of_separation_J_per_m2": "The energy to part the interface into two relaxed slabs, with the film still strained.", "shortest_distance_across_A": "The shortest distance between an atom of the substrate and one of the film.", "interface_dipole_eV": "How far joining raises the film's levels against the substrate's, from where a common vacuum level puts them."}, "search": ["the learned potential PET-MAD, with D3's dispersion, relaxed 32 placings, and has a work of separation of 0.40 J/m² for this one", "BN ends, before relaxing and in one cell of its face, in BN, BN at 3.2 Å", "NiSi ends, before relaxing and in one cell of its face, in Si₂, Ni₂ at 0.8 Å, Ni₂ at 1.1 Å, Si₂ at 1.9 Å"], "other_endings": [], "bonding": "shortest distance across 3.30 Å (Si–B, the film's atom first); contacts within 1.17 times their covalent radii and 0.7 Å of both atoms' shortest: none", "structure": {"cell_A": [[-5.005, 0.0, 0.0], [0.0, -13.002, 0.0], [0.0, 0.0, 46.08]], "symbols": "B N B N B N B N B N B N B N B N B N B N B N B N B N B N B N B N B N B N B N B N B N B N B N B N B N B N B N B N B N B N B N B N B N B N B N B N B N B N B N B N B N B N B N B N B N B N B N B N B N B N B N B N B N B N B N B N B N B N B N B N B N B N B N B N B N B N B N B N B N B N B N B N Si Si Ni Ni Ni Ni Si Si Si Si Ni Ni Ni Ni Si Si Si Si Ni Ni Ni Ni Si Si Si Si Ni Ni Ni Ni Si Si Si Si Ni Ni Ni Ni Si Si Si Si Ni Ni Ni Ni Si Si Si Si Ni Ni Ni Ni Si Si Si Si Ni Ni Ni Ni Si Si Si Si Ni Ni Ni Ni Si Si Si Si Ni Ni Ni Ni Si Si", "substrate_atoms": 144, "positions_from_the_learned_potential_A": [[-3.74, -9.39, 6.6], [-2.49, -10.11, 6.6], [-2.51, -10.12, 9.92], [-3.76, -9.4, 9.92], [-3.75, -9.39, 13.29], [-2.5, -10.11, 13.29], [-2.5, -10.11, 16.52], [-3.75, -9.39, 16.52], [-3.75, -9.37, 19.88], [-2.5, -10.1, 19.88], [-2.51, -10.08, 23.19], [-3.76, -9.36, 23.17], [-1.23, -9.39, 6.6], [-4.99, -10.11, 6.6], [-0.01, -10.12, 9.92], [-1.26, -9.4, 9.92], [-1.25, -9.39, 13.29], [-0.0, -10.11, 13.29], [-0.0, -10.11, 16.52], [-1.25, -9.39, 16.52], [-1.25, -9.37, 19.88], [-5.0, -10.09, 19.88], [-0.01, -10.08, 23.19], [-1.26, -9.36, 23.19], [-2.49, -7.22, 6.6], [-1.23, -7.95, 6.6], [-1.26, -7.96, 9.92], [-2.51, -7.23, 9.92], [-2.5, -7.22, 13.29], [-1.25, -7.95, 13.29], [-1.25, -7.95, 16.52], [-2.5, -7.22, 16.52], [-2.5, -7.21, 19.88], [-1.25, -7.93, 19.88], [-1.26, -7.91, 23.18], [-2.51, -7.19, 23.17], [-3.74, -5.06, 6.6], [-2.49, -5.78, 6.6], [-2.51, -5.79, 9.92], [-3.76, -5.07, 9.92], [-3.75, -5.06, 13.29], [-2.5, -5.78, 13.29], [-2.5, -5.78, 16.52], [-3.75, -5.06, 16.52], [-3.75, -5.04, 19.87], [-2.5, -5.76, 19.87], [-2.51, -5.75, 23.18], [-3.76, -5.02, 23.16], [-4.99, -7.22, 6.6], [-3.74, -7.95, 6.6], [-3.76, -7.96, 9.92], [-0.01, -7.23, 9.92], [-0.0, -7.22, 13.29], [-3.75, -7.95, 13.29], [-3.75, -7.95, 16.52], [-0.0, -7.22, 16.52], [-5.0, -7.2, 19.88], [-3.75, -7.93, 19.88], [-3.76, -7.91, 23.17], [-0.01, -7.19, 23.16], [-1.23, -5.06, 6.6], [-4.99, -5.78, 6.6], [-0.01, -5.79, 9.92], [-1.26, -5.07, 9.92], [-1.25, -5.06, 13.29], [-0.0, -5.78, 13.29], [-0.0, -5.78, 16.52], [-1.25, -5.06, 16.52], [-1.25, -5.04, 19.87], [-5.0, -5.76, 19.87], [-0.01, -5.75, 23.17], [-1.26, -5.02, 23.18], [-2.49, -2.89, 6.6], [-1.23, -3.61, 6.6], [-1.26, -3.62, 9.92], [-2.51, -2.9, 9.92], [-2.5, -2.89, 13.29], [-1.25, -3.61, 13.29], [-1.25, -3.61, 16.52], [-2.5, -2.89, 16.52], [-2.5, -2.87, 19.87], [-1.25, -3.59, 19.87], [-1.26, -3.58, 23.19], [-2.51, -2.86, 23.17], [-3.74, -0.72, 6.6], [-2.49, -1.44, 6.6], [-2.51, -1.45, 9.92], [-3.76, -0.73, 9.92], [-3.75, -0.72, 13.29], [-2.5, -1.44, 13.29], [-2.5, -1.44, 16.52], [-3.75, -0.72, 16.52], [-3.75, -0.7, 19.88], [-2.5, -1.43, 19.87], [-2.51, -1.41, 23.19], [-3.76, -0.69, 23.18], [-4.99, -2.89, 6.6], [-3.74, -3.61, 6.6], [-3.76, -3.62, 9.92], [-0.01, -2.9, 9.92], [-5.0, -2.89, 13.29], [-3.75, -3.61, 13.29], [-3.75, -3.61, 16.52], [-5.0, -2.89, 16.52], [-5.0, -2.87, 19.87], [-3.75, -3.59, 19.87], [-3.76, -3.58, 23.17], [-0.01, -2.86, 23.18], [-1.23, -0.72, 6.6], [-4.99, -1.44, 6.6], [-0.01, -1.45, 9.92], [-1.26, -0.73, 9.92], [-1.25, -0.72, 13.29], [-0.0, -1.44, 13.29], [-0.0, -1.44, 16.52], [-1.25, -0.72, 16.52], [-1.25, -0.7, 19.88], [-5.0, -1.43, 19.87], [-0.01, -1.41, 23.19], [-1.26, -0.69, 23.2], [-2.49, -11.56, 6.6], [-1.23, -12.28, 6.6], [-1.26, -12.29, 9.92], [-2.51, -11.57, 9.92], [-2.5, -11.56, 13.29], [-1.25, -12.28, 13.29], [-1.25, -12.28, 16.52], [-2.5, -11.56, 16.52], [-2.5, -11.54, 19.88], [-1.25, -12.26, 19.88], [-1.26, -12.25, 23.2], [-2.51, -11.53, 23.19], [-4.99, -11.56, 6.6], [-3.74, -12.28, 6.6], [-3.76, -12.29, 9.92], [-0.01, -11.57, 9.92], [-5.0, -11.56, 13.29], [-3.75, -12.28, 13.29], [-3.75, -12.28, 16.52], [-5.0, -11.56, 16.52], [-5.0, -11.54, 19.88], [-3.75, -12.26, 19.88], [-3.76, -12.25, 23.18], [-0.01, -11.52, 23.18], [-1.9, -2.12, 39.48], [-1.08, -5.37, 39.48], [-2.75, -0.16, 38.74], [-0.22, -3.42, 38.74], [-2.67, -4.04, 38.5], [-0.3, -0.79, 38.49], [-3.65, -2.1, 37.77], [-4.34, -5.35, 37.77], [-1.82, -0.55, 36.73], [-1.16, -3.8, 36.73], [-2.8, -5.12, 35.96], [-0.18, -1.87, 35.96], [-2.7, -2.43, 35.63], [-0.27, -5.68, 35.63], [-3.64, -0.5, 34.83], [-4.34, -3.75, 34.83], [-1.84, -5.34, 33.89], [-1.14, -2.09, 33.89], [-2.78, -3.4, 33.09], [-0.2, -6.66, 33.1], [-2.7, -0.73, 32.75], [-0.28, -3.98, 32.75], [-3.64, -5.29, 31.95], [-4.35, -2.04, 31.95], [-1.84, -3.64, 31.01], [-1.14, -0.39, 31.01], [-2.78, -1.71, 30.22], [-0.2, -4.96, 30.22], [-2.69, -5.51, 29.89], [-0.29, -2.26, 29.89], [-3.66, -3.59, 29.12], [-4.32, -0.34, 29.11], [-1.83, -2.04, 28.09], [-1.15, -5.3, 28.09], [-2.81, -6.61, 27.35], [-0.17, -3.36, 27.36], [-2.72, -3.98, 27.12], [-0.25, -0.72, 27.1], [-3.58, -2.03, 26.39], [-4.4, -5.27, 26.39], [-1.9, -8.62, 39.48], [-1.08, -11.87, 39.48], [-2.75, -6.66, 38.74], [-0.22, -9.92, 38.74], [-2.67, -10.54, 38.5], [-0.3, -7.29, 38.49], [-3.65, -8.6, 37.77], [-4.34, -11.85, 37.77], [-1.82, -7.05, 36.73], [-1.16, -10.3, 36.73], [-2.8, -11.62, 35.96], [-0.18, -8.37, 35.96], [-2.7, -8.93, 35.63], [-0.27, -12.18, 35.63], [-3.64, -7.0, 34.83], [-4.34, -10.25, 34.83], [-1.84, -11.84, 33.89], [-1.14, -8.6, 33.89], [-2.78, -9.91, 33.09], [-0.2, -0.16, 33.1], [-2.7, -7.23, 32.75], [-0.28, -10.48, 32.75], [-3.64, -11.79, 31.95], [-4.35, -8.54, 31.95], [-1.84, -10.14, 31.01], [-1.14, -6.89, 31.01], [-2.78, -8.21, 30.21], [-0.2, -11.46, 30.21], [-2.69, -12.02, 29.88], [-0.29, -8.77, 29.88], [-3.66, -10.09, 29.11], [-4.32, -6.84, 29.11], [-1.82, -8.54, 28.08], [-1.15, -11.8, 28.08], [-2.81, -0.11, 27.34], [-0.17, -9.86, 27.35], [-2.72, -10.47, 27.11], [-0.25, -7.22, 27.1], [-3.58, -8.53, 26.38], [-4.4, -11.77, 26.38]], "relaxed_positions_A": [[-3.74, -9.39, 6.6], [-2.49, -10.11, 6.6], [-2.51, -10.12, 9.92], [-3.76, -9.4, 9.92], [-3.75, -9.39, 13.29], [-2.5, -10.11, 13.29], [-2.5, -10.11, 16.52], [-3.75, -9.39, 16.52], [-3.75, -9.37, 19.84], [-2.5, -10.1, 19.84], [-2.51, -10.09, 23.13], [-3.76, -9.36, 23.11], [-1.23, -9.39, 6.6], [-4.99, -10.11, 6.6], [-0.01, -10.12, 9.92], [-1.26, -9.4, 9.92], [-1.25, -9.39, 13.29], [0.0, -10.11, 13.29], [0.0, -10.11, 16.52], [-1.25, -9.39, 16.52], [-1.25, -9.37, 19.84], [-5.0, -10.1, 19.84], [-0.01, -10.08, 23.12], [-1.26, -9.36, 23.14], [-2.49, -7.22, 6.6], [-1.23, -7.95, 6.6], [-1.26, -7.96, 9.92], [-2.51, -7.23, 9.92], [-2.5, -7.22, 13.29], [-1.25, -7.95, 13.29], [-1.25, -7.95, 16.52], [-2.5, -7.22, 16.52], [-2.5, -7.21, 19.83], [-1.25, -7.93, 19.83], [-1.26, -7.92, 23.14], [-2.51, -7.19, 23.13], [-3.74, -5.06, 6.6], [-2.49, -5.78, 6.6], [-2.51, -5.79, 9.92], [-3.76, -5.07, 9.92], [-3.75, -5.06, 13.29], [-2.5, -5.78, 13.29], [-2.5, -5.78, 16.52], [-3.75, -5.06, 16.52], [-3.75, -5.04, 19.83], [-2.5, -5.76, 19.83], [-2.51, -5.75, 23.13], [-3.76, -5.03, 23.12], [-4.99, -7.22, 6.6], [-3.74, -7.95, 6.6], [-3.76, -7.96, 9.92], [-0.01, -7.23, 9.92], [0.0, -7.22, 13.29], [-3.75, -7.95, 13.29], [-3.75, -7.95, 16.52], [0.0, -7.22, 16.52], [-5.0, -7.21, 19.83], [-3.75, -7.93, 19.83], [-3.76, -7.92, 23.12], [-0.01, -7.2, 23.12], [-1.23, -5.06, 6.6], [-4.99, -5.78, 6.6], [-0.01, -5.79, 9.92], [-1.26, -5.07, 9.92], [-1.25, -5.06, 13.29], [0.0, -5.78, 13.29], [0.0, -5.78, 16.52], [-1.25, -5.06, 16.52], [-1.25, -5.04, 19.83], [-5.0, -5.76, 19.83], [-0.01, -5.75, 23.13], [-1.26, -5.03, 23.13], [-2.49, -2.89, 6.6], [-1.23, -3.61, 6.6], [-1.26, -3.62, 9.92], [-2.51, -2.9, 9.92], [-2.5, -2.89, 13.29], [-1.25, -3.61, 13.29], [-1.25, -3.61, 16.52], [-2.5, -2.89, 16.52], [-2.5, -2.87, 19.83], [-1.25, -3.59, 19.83], [-1.26, -3.58, 23.13], [-2.51, -2.86, 23.11], [-3.74, -0.72, 6.6], [-2.49, -1.44, 6.6], [-2.51, -1.45, 9.92], [-3.76, -0.73, 9.92], [-3.75, -0.72, 13.29], [-2.5, -1.44, 13.29], [-2.5, -1.44, 16.52], [-3.75, -0.72, 16.52], [-3.75, -0.7, 19.83], [-2.5, -1.43, 19.83], [-2.51, -1.42, 23.12], [-3.76, -0.69, 23.11], [-4.99, -2.89, 6.6], [-3.74, -3.61, 6.6], [-3.76, -3.62, 9.92], [-0.01, -2.9, 9.92], [-5.0, -2.89, 13.29], [-3.75, -3.61, 13.29], [-3.75, -3.61, 16.52], [-5.0, -2.89, 16.52], [-5.0, -2.87, 19.83], [-3.75, -3.59, 19.83], [-3.76, -3.58, 23.12], [-0.01, -2.86, 23.13], [-1.23, -0.72, 6.6], [-4.99, -1.44, 6.6], [-0.01, -1.45, 9.92], [-1.26, -0.73, 9.92], [-1.25, -0.72, 13.29], [0.0, -1.44, 13.29], [0.0, -1.44, 16.52], [-1.25, -0.72, 16.52], [-1.25, -0.7, 19.83], [-5.0, -1.43, 19.83], [-0.01, -1.42, 23.13], [-1.26, -0.69, 23.13], [-2.49, -11.56, 6.6], [-1.23, -12.28, 6.6], [-1.26, -12.29, 9.92], [-2.51, -11.57, 9.92], [-2.5, -11.56, 13.29], [-1.25, -12.28, 13.29], [-1.25, -12.28, 16.52], [-2.5, -11.56, 16.52], [-2.5, -11.54, 19.84], [-1.25, -12.26, 19.84], [-1.26, -12.25, 23.13], [-2.51, -11.53, 23.13], [-4.99, -11.56, 6.6], [-3.74, -12.28, 6.6], [-3.76, -12.29, 9.92], [-0.01, -11.57, 9.92], [-5.0, -11.56, 13.29], [-3.75, -12.28, 13.29], [-3.75, -12.28, 16.52], [-5.0, -11.56, 16.52], [-5.0, -11.54, 19.84], [-3.75, -12.26, 19.84], [-3.76, -12.25, 23.12], [-0.01, -11.53, 23.12], [-1.9, -2.13, 39.53], [-1.08, -5.38, 39.53], [-2.75, -0.17, 38.79], [-0.22, -3.42, 38.79], [-2.67, -4.04, 38.55], [-0.3, -0.79, 38.54], [-3.65, -2.11, 37.82], [-4.34, -5.35, 37.82], [-1.82, -0.55, 36.78], [-1.16, -3.8, 36.78], [-2.79, -5.12, 36.0], [-0.18, -1.88, 36.01], [-2.7, -2.43, 35.68], [-0.27, -5.68, 35.68], [-3.64, -0.5, 34.88], [-4.34, -3.75, 34.88], [-1.84, -5.35, 33.94], [-1.14, -2.1, 33.94], [-2.78, -3.41, 33.14], [-0.19, -6.66, 33.15], [-2.7, -0.74, 32.8], [-0.28, -3.99, 32.8], [-3.64, -5.3, 32.0], [-4.35, -2.05, 32.0], [-1.84, -3.64, 31.04], [-1.14, -0.39, 31.05], [-2.78, -1.71, 30.25], [-0.2, -4.96, 30.25], [-2.69, -5.52, 29.91], [-0.29, -2.27, 29.91], [-3.67, -3.59, 29.12], [-4.32, -0.34, 29.13], [-1.84, -2.04, 28.12], [-1.14, -5.28, 28.11], [-2.8, -6.6, 27.35], [-0.17, -3.35, 27.35], [-2.72, -3.97, 27.13], [-0.25, -0.72, 27.13], [-3.57, -2.02, 26.36], [-4.41, -5.27, 26.35], [-1.9, -8.63, 39.53], [-1.08, -11.88, 39.53], [-2.75, -6.67, 38.79], [-0.22, -9.92, 38.79], [-2.67, -10.55, 38.55], [-0.3, -7.29, 38.54], [-3.65, -8.61, 37.82], [-4.34, -11.86, 37.82], [-1.82, -7.05, 36.78], [-1.16, -10.3, 36.78], [-2.79, -11.63, 36.0], [-0.18, -8.38, 36.01], [-2.7, -8.93, 35.68], [-0.27, -12.18, 35.68], [-3.64, -7.0, 34.88], [-4.34, -10.25, 34.88], [-1.84, -11.85, 33.94], [-1.14, -8.6, 33.94], [-2.78, -9.91, 33.14], [-0.19, -0.16, 33.15], [-2.7, -7.24, 32.8], [-0.28, -10.49, 32.8], [-3.64, -11.8, 32.0], [-4.35, -8.55, 32.0], [-1.84, -10.14, 31.04], [-1.14, -6.89, 31.04], [-2.78, -8.21, 30.25], [-0.2, -11.46, 30.25], [-2.69, -12.02, 29.91], [-0.29, -8.77, 29.91], [-3.67, -10.09, 29.12], [-4.31, -6.84, 29.12], [-1.84, -8.53, 28.11], [-1.14, -11.78, 28.12], [-2.8, -0.1, 27.36], [-0.18, -9.85, 27.35], [-2.72, -10.48, 27.13], [-0.25, -7.22, 27.13], [-3.57, -8.52, 26.36], [-4.4, -11.78, 26.36]], "largest_force_eV_per_A": 0.033}, "run_times": ["structure search with the learned potential PET-MAD and D3 (224 atoms): 670 s on 16 vCPUs (Intel Xeon).", "r²SCAN+rVV10 potentials and edges of a bulk crystal in our DFT code (4 atoms): 3 s on 16 vCPUs (AMD EPYC).", "HSE06 band edges of a bulk crystal in our DFT code (4 atoms): 4 s on 16 vCPUs (AMD EPYC).", "r²SCAN+rVV10 relaxation of a slab in our DFT code, 3 runs (80 to 224 atoms): 58 to 437 s each on 16 vCPUs (Intel Xeon).", "r²SCAN+rVV10 single point of a slab in our DFT code, 3 runs (80 to 224 atoms): 150 to 435 s each on 16 vCPUs (Intel Xeon)."]}